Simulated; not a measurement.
{"formula": "MgCd3O4", "space_group": "Cmmm", "property": "Seebeck coefficient against doping and temperature", "of": {"carriers": "electrons"}, "method": {"name": "Boltzmann equation at a constant relaxation time, on HSE06's bands with spin–orbit coupling, as our own script fitted them to its levels and r²SCAN's", "program": "The DFT code and BoltzTraP2 26.3.1", "known_error": "In our tests on 16 doped crystals with gaps under 1 eV in r²SCAN, it missed 66 measured coefficients by 20 μV/K in the median, and nine in ten by under 70."}, "notes": ["BoltzTraP2 interpolated the bands from 579 k-points that symmetry leaves distinct, and misses further points near the edges by about 1 meV.", "Each mass is that of one parabolic band with as many electrons and the same conductivity or Seebeck coefficient.", "The values without an axis are for grains of all orientations side by side.", "While one sign of carrier conducts, the coefficient depends on how the relaxation time changes with energy, and not on its length. The second set of values has scattering in proportion to the density of states, which in doped crystals missed measurements by more, nearly always falling short, and sometimes had the wrong sign.", "The highest power factor is sought among the dopings of 10¹⁷ to 10²¹ per cm³ that give the coefficient the carriers' own sign, and leave the Fermi level within 0.5 eV of the gap.", "Doping only moves the Fermi level in the static crystal's bands, which is crude at 10²¹ per cm³. Phonon drag and polarons are left out, and whether the crystal can be so doped or so heated isn't calculated.", "The remaining notes are on the crystal's structure and ground state.", "The gap of an oxide of Zn, Cd, In or tetravalent Sn in r²SCAN is often half the real one."], "caution": "Some of these results are doubtful; see the notes after them.", "values": {"net_doping_per_cm3": [1e+18, 1e+19, 1e+20, 1e+21], "seebeck_coefficient_microvolt_per_K": {"300 K": [-294, -121, -31, null], "600 K": [-384, -196, -62, null], "900 K": [-438, -245, -90, null]}, "seebeck_coefficient_with_scattering_by_density_of_states_microvolt_per_K": {"300 K": [-246, -87, -16, null], "600 K": [-334, -151, -33, null], "900 K": [-386, -196, -52, null]}, "seebeck_coefficient_by_axis_microvolt_per_K": {"a": {"300 K": [-295, -121, -31, null], "600 K": [-384, -196, -62, null], "900 K": [-438, -245, -90, null]}, "b": {"300 K": [-294, -121, -31, null], "600 K": [-384, -196, -61, null], "900 K": [-438, -245, -90, null]}, "c": {"300 K": [-294, -121, -31, null], "600 K": [-384, -196, -61, null], "900 K": [-438, -245, -89, null]}}, "conductivity_over_relaxation_time_1e18_per_ohm_m_s": {"300 K": [0.13, 1.3, 11, null], "600 K": [0.13, 1.2, 11, null], "900 K": [0.12, 1.2, 11, null]}, "conductivity_over_relaxation_time_by_axis_1e18_per_ohm_m_s": {"a": {"300 K": [0.13, 1.3, 11, null], "600 K": [0.13, 1.3, 11, null], "900 K": [0.12, 1.2, 11, null]}, "b": {"300 K": [0.13, 1.3, 11, null], "600 K": [0.12, 1.2, 11, null], "900 K": [0.12, 1.2, 11, null]}, "c": {"300 K": [0.13, 1.3, 11, null], "600 K": [0.12, 1.2, 11, null], "900 K": [0.12, 1.2, 11, null]}}, "undoped_seebeck_coefficient_microvolt_per_K": {"900 K": -377}, "undoped_seebeck_coefficient_with_scattering_by_density_of_states_microvolt_per_K": {"900 K": -714}, "undoped_seebeck_coefficient_by_axis_microvolt_per_K": {"a": {"900 K": -417}, "b": {"900 K": -313}, "c": {"900 K": -403}}, "undoped_conductivity_over_relaxation_time_1e18_per_ohm_m_s": {"900 K": 0.0032}, "undoped_conductivity_over_relaxation_time_by_axis_1e18_per_ohm_m_s": {"a": {"900 K": 0.0031}, "b": {"900 K": 0.0033}, "c": {"900 K": 0.0031}}, "undoped_carriers_of_each_sign_per_cm3": {"900 K": 2.1e+16}, "fermi_level_above_the_conduction_band_bottom_eV": {"300 K": [-0.02, 0.07, 0.34, null], "600 K": [-0.1, 0.04, 0.33, null], "900 K": [-0.2, 0.0, 0.32, null]}, "conductivity_mass_in_electron_masses": {"300 K": [0.22, 0.22, 0.25, null], "600 K": [0.22, 0.23, 0.25, null], "900 K": [0.23, 0.23, 0.26, null]}, "seebeck_mass_in_electron_masses": {"300 K": [0.21, 0.21, 0.22, null], "600 K": [0.21, 0.21, 0.23, null], "900 K": [0.22, 0.22, 0.23, null]}, "highest_power_factor_over_relaxation_time_1e10_W_per_m_K2_s": {"300 K": 1.9, "600 K": 5.2, "900 K": 9.4}, "doping_at_that_power_factor_per_cm3": {"300 K": 8e+18, "600 K": 2e+19, "900 K": 4e+19}, "seebeck_coefficient_at_that_power_factor_microvolt_per_K": {"300 K": -134, "600 K": -134, "900 K": -135}, "gap_of_these_bands_eV": 1.33}, "structure": {"cell": {"a": 6.524, "b": 9.219, "c": 3.245}, "sites": [["Mg", "2a", 0, 0, 0], ["Cd", "2b", 0.5, 0, 0], ["Cd", "4f", 0.25, 0.25, 0.5], ["O", "4h", 0.2318, 0, 0.5], ["O", "4i", 0, 0.237, 0]], "relaxed_in": "r²SCAN", "starting_structure": "a guess, made by putting other elements into another crystal's structure, and relaxing or resizing it with learned potentials"}, "ground_state": {"method": "r²SCAN", "program": "dft", "energy_above_hull_meV_per_atom": 61, "magnetic_order": "none"}, "notes_on_the_results": {"notes": ["The bands are r²SCAN's, corrected by a fit to HSE06's own levels at 48 k-points. Near the edges the fit misses a point that is left out of it by about 1 meV, on average.", "The bands have a gap of 1.33 eV, against a gap of 0.50 eV in r²SCAN with spin–orbit coupling.", "Within 0.3 eV of their bottom, the conduction bands have minima at Γ (one valley).", "The undoped values hang on the gap, and the coefficient above all on the assumption that electrons and holes have the same relaxation time. At 900 K they hold only for a perfect crystal, since a real one's defects can outnumber so few carriers. At 900 K the coefficient can be tens of μV/K off, since the sums count no state over 18 kT from the Fermi level. At 300 and 600 K the gap is too wide for the sums to give them.", "A null Seebeck coefficient at one doping is where the Fermi level would lie over 0.5 eV beyond the gap, which wasn't calculated.", "The remaining notes are on the crystal's structure and ground state.", "Learned potentials relaxed some other structures of this formula and put them higher, and DFT didn't calculate them, so one may still be lower."]}, "run_times": {"this_property": ["r²SCAN+SOC single point with band energies, 8 runs (8 atoms, 225 k-points): from 6 s (bands at 4 k-points) to 22 s (bands at 129 k-points) on 16 vCPUs (AMD EPYC), summing to 1.7 min.", "Gaussian-process model of a hybrid's correction to the bands, 3 runs: 1 to 2 s each on 4 vCPUs (AMD EPYC), summing to 4 s.", "HSE06+SOC single point with band energies, 2 runs (8 atoms, 45 k-points, light settings): 25 s (bands at 20 k-points) and 63 s (bands at 16 k-points) on 16 vCPUs.", "BoltzTraP2, band interpolation and Boltzmann transport (8 atoms, 5 bands, 579 irreducible k-points): 6 s on 4 vCPUs (AMD EPYC).", "BoltzTraP2, band interpolation and search for valleys (8 atoms, 5 bands, 579 irreducible k-points): 5 s on 4 vCPUs (AMD EPYC).", "Together these used 52 vCPU-minutes."]}}